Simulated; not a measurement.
{"reaction": "NiCl2 + Si2H6 → Ni(SiH3)Cl + SiH3Cl", "what": "Silylation in the gas: Cl on Ni changes places with SiH3 on the Si of Si2H6.", "about": "One reaction of two uncharged molecules in the gas. The first is a precursor for atomic layer or chemical vapour deposition, a fragment of one or the product of its earlier exchanges, and the other a co-reactant, etchant, by-product or radical that it may meet. Such reactions run where doses overlap, and are only analogues of those on a surface. The reaction was listed by rule, so the same pair may react faster in another way, and its molecules may never have been made. Each is taken as a monomer, though some, such as BH3 and many of Al's, dimerise. Formulas show which atoms are joined, and no multiple bonds.", "method": {"program": "PySCF 2.15.1, in Gaussian basis sets with density fitting. Elements beyond Kr have scalar-relativistic core potentials, and lighter ones no relativity.", "search": "The learned potential OrbMol-v2 searched each molecule's shapes, conformers and spins. It sought the path from random guesses with the bonds half made, and by drawing the free molecules together, and followed each saddle down on both sides. Isomers of one complex are taken to interconvert freely.", "structures": "The lowest few forms of each molecule and the lowest path's saddles were relaxed in ωB97X-D3(BJ), in def2-TZVP with def2-SVP on C and H. So were that path's intermediates, and the reactants' complex and the deepest one where the potential binds them by over 34 kJ/mol, in one whole spin. That functional also gave the harmonic vibrations (by finite differences), the dipoles, the Mayer bond orders and the Hirshfeld charges, whose free atoms are spherical, spin-restricted Hartree–Fock ones. A structure that is marked as repeated is ωB97X-V's instead, as are its vibrations.", "energies": "Single points on those structures in def2-TZVPD, with no counterpoise correction. ωB97M-V is the main method, and each molecule has the spin that is lowest in it. Open shells are unrestricted, and so is a singlet saddle, pair's complex or molecule with a partly filled d shell, where ωB97X-D3(BJ) finds that lower. Those states were tested for stability only in that functional, from which the others start. The d⁰ molecules of Cr, Ru and Os were tested too, unless a doubt says otherwise, but are taken as open shells only where all four functionals prefer that by 8 kJ/mol or more, since exact exchange favours it. Other singlet molecules are restricted and untested. r²SCAN has no exact exchange, and usually puts barriers too low. Spin–orbit coupling is left out, but for the levels of free O, OH and halogen atoms, which are from separate first-order PBE0 runs in our DFT code.", "CCSD(T)": "On restricted Hartree–Fock orbitals with a frozen core, in def2-TZVPP, plus MP2's change on going to def2-QZVPP. It isn't extrapolated to a complete basis. Transition metals' outer s and p shells, and the d shells of Ga to Br and In to I, are correlated in these valence bases with no counterpoise correction, which overbinds their saddles and complexes (by up to 26 kJ/mol, or 39%, in a few tests in MP2).", "thermal_terms": "Ideal gases at 1 bar, of rigid rotors with unscaled harmonic vibrations, each in one conformer. The entropy of modes under about 100 cm⁻¹ is damped by Grimme's formula. All the methods share these terms.", "rates": "Transition-state theory from the free reactants over each saddle, with Eckart's tunnelling. That is in series with their meeting, as hard spheres 5 Å across, and with the products' parting, by detailed balance with such a meeting (or for a single product, with its falling apart at kT/h). They're forward rates, in the limit of high pressure, with any complex in a steady state. An error of 10 kJ/mol changes one eightfold at 300 °C. The shared entropies' error can be tenfold too, and isn't in the spread."}, "known_errors": ["Against measurements on small molecules, ωB97M-V missed three of our five marks. Its reaction enthalpies are off by 7 kJ/mol on average (8%) in 27 cases with no transition metal, which passed, and by 20 (24%) in 14 with one, which missed. Its 16 rates of abstraction are off threefold on average, which passed. Its 12 other rates are off twentyfold, and their changes between like cases by 106%, which missed. The worst are its only two of transition metals: Ti(NMe2)4 with NH3 is ten million times too slow, for no known reason, and Fe(CO)4 with H2, which changes spin, 20,000 times too fast. Its 20 activation energies are off by 7 kJ/mol (42%), which missed. In that order CCSD(T), which lacks that Ti case, is off by 6%, 16%, elevenfold, eightfold and 21%. Four more cases have no calculated rate. Nearly all the rates are of silanes and germanes, and none is of Mo, W, Ru, Rh or Ir, nor of an exchange between centres, a silylation, an addition to an oxo or a transfer of O.", "In 47 random cases with a rate, most of them small, a separate search from other random starts gave one over ten times higher in 1 (2%), by 300,000 times, and over ten times lower in 2.", "DFT refines only the potential's lowest saddle for a stage, unless that fails. "], "molecules": {"NiCl2": {"spin": "triplet", "reacting_bonds": ["Ni–Cl 2.07 Å, order 1.15"], "charges_e": ["Ni +0.41"], "dipole_D": 0.01, "symmetry_number": 2}, "Si2H6": {"spin": "singlet", "reacting_bonds": ["Si–Si 2.33 Å, order 0.95"], "charges_e": ["Si +0.20"], "dipole_D": 0.0, "symmetry_number": 6}, "Ni(SiH3)Cl": {"spin": "triplet", "other_spins_over_it_kJ_mol": {"singlet, as one determinant that mixes spins (⟨S²⟩ is 0.37 in ωB97M-V), so the pure spin's gap can be twice this": {"ωB97M-V": 23.3, "PW6B95-D3(BJ)": 22.0, "PBE0-D3(BJ)": 30.7, "r²SCAN-D4": 14.9}}, "reacting_bonds": ["Ni–Si 2.32 Å, order 0.97"], "charges_e": ["Ni +0.34"], "dipole_D": 3.02, "symmetry_number": 1}, "SiH3Cl": {"spin": "singlet", "reacting_bonds": ["Si–Cl 2.05 Å, order 1.13"], "charges_e": ["Si +0.34"], "dipole_D": 1.34, "symmetry_number": 3}}, "reaction_enthalpy_at_298_K_kJ_mol": {"ωB97M-V": 30.3, "PW6B95-D3(BJ)": 35.4, "PBE0-D3(BJ)": 36.6, "r²SCAN-D4": 40.8, "CCSD(T)": 46.4, "range": "16.1 kJ/mol, 42% of their mean size", "signs": "agree"}, "of_which_zero_point_kJ_mol": 0.5, "reaction_entropy_at_298_K_J_mol_K": 28.4, "ωB97M-V_reaction_free_energy_at_1_bar_kJ_mol": {"100 °C": 19.7, "200 °C": 17.1, "300 °C": 14.6, "400 °C": 12.2}, "paths": [{"whole_spin": "triplet", "tries": 192, "path": "The lowest found. A lower one may exist.", "stages": [{"repeated": "So it was repeated in ωB97X-V, which gave any structure and vibrations here. ", "saddle_between": "the reactants' complex and the products' complex, by descents in DFT", "imaginary_mode_cm-1": "241i", "enthalpy_over_the_free_reactants_at_298_K_kJ_mol": {"ωB97M-V": 47.2, "PW6B95-D3(BJ)": 36.1, "PBE0-D3(BJ)": 35.4, "r²SCAN-D4": 16.8, "CCSD(T)": 44.9, "range": "30.4 kJ/mol, 84% of their mean size", "signs": "agree"}, "of_which_zero_point_kJ_mol": 5.0, "entropy_at_298_K_J_mol_K": -146.9, "parting": ["Ni–Cl 2.34 Å, order 0.51", "Si–Si 2.64 Å, order 0.48"], "forming": ["Ni–Si 2.45 Å, order 0.54", "Si–Cl 2.33 Å, order 0.66"], "other_bonds_between_the_two": ["Ni–Si 2.30 Å, order 0.53", "Ni–H 1.78 Å, order 0.29"], "charge_on_the_first_reactants_atoms_e": -0.19, "spin_on_them": 1.67, "structure_Å": "Ni 0.00 0.00 0.00; Cl 1.29 0.12 1.66; Cl -0.70 -1.20 -1.88; Si -1.76 0.77 -1.26; H -3.02 0.19 -1.78; H -1.71 0.44 0.26; H -1.97 2.24 -1.41; Si 0.66 1.78 -1.56; H 2.03 1.20 -1.61; H 0.18 1.93 -2.96; H 0.62 3.10 -0.88"}], "lowest_complexes_found": [{"what": "the reactants' complex", "enthalpy_over_the_free_reactants_at_298_K_kJ_mol": {"ωB97M-V": -35.8, "PW6B95-D3(BJ)": -39.8, "PBE0-D3(BJ)": -41.2, "r²SCAN-D4": -40.9, "range": "5.4 kJ/mol, 14% of their mean size", "signs": "agree"}, "entropy_at_298_K_J_mol_K": -143.6, "parting": ["Ni–Cl 2.19 Å, order 0.84", "Si–Si 2.32 Å, order 0.89"], "forming": ["Ni–Si 2.69 Å, order 0.25", "Si–Cl 3.24 Å, order 0.06"], "other_bonds_between_the_two": ["Ni–H 1.84 Å, order 0.25", "Ni–Si 2.69 Å, order 0.25", "Ni–H 1.84 Å, order 0.25"], "charge_on_the_first_reactants_atoms_e": -0.26, "spin_on_them": 1.86}]}], "rates": {"°C": [100, 200, 300, 400], "log10_rate_constant_cm3_per_molecule_and_s": {"ωB97M-V": [-20.7, -19.1, -18.1, -17.3], "PW6B95-D3(BJ)": [-19.1, -17.9, -17.1, -16.4], "PBE0-D3(BJ)": [-19.0, -17.8, -17.0, -16.4], "r²SCAN-D4": [-16.4, -15.8, -15.3, -14.9], "CCSD(T)": [-20.4, -18.9, -17.9, -17.1], "range": [4.3, 3.3, 2.8, 2.4]}, "ωB97M-V_log10_chance_per_collision": [-11.2, -9.7, -8.7, -8.0], "ωB97M-V_limited_at_300_°C_by": "a saddle", "ωB97M-V_tunnelling_factor_at_the_highest_saddle": [1.0, 1.0, 1.0, 1.0]}, "doubts": ["Some of these results are doubtful; see the notes after them."], "notes_on_the_results": {"doubts": ["CCSD(T) is unsure for Ni(SiH3)Cl, whose T1 diagnostic is 0.057.", "CCSD(T) is unsure for the triplet saddle, whose T1 diagnostic is 0.049."]}, "run_times": ["search over shapes, conformers and spins, with the learned potential OrbMol-v2, 4 runs (3 to 8 atoms): 12 to 20 s each on 4 vCPUs (AMD EPYC, Intel Xeon).", "ωB97X-D3(BJ) relaxations and vibrations, and single points in four functionals, in PySCF, 2 runs (3 to 6 atoms): 596 to 666 s each on 16 vCPUs (AMD EPYC, Intel Xeon).", "ωB97X-D3(BJ) relaxations and vibrations, and single points in four functionals, in PySCF, 2 runs (5 to 8 atoms): 37 to 60 s each on 4 vCPUs (AMD EPYC).", "search for a reaction's path, with the learned potential OrbMol-v2, 2 runs (11 atoms): 244 to 277 s each on 16 vCPUs (AMD EPYC, Intel Xeon).", "ωB97X-D3(BJ) saddle search and vibrations, and single points in four functionals, in PySCF (11 atoms): 3,170 s on 8 vCPUs (AMD EPYC).", "ωB97X-V saddle search and vibrations, and single points in four functionals, in PySCF (11 atoms): 1,760 s on 32 vCPUs (AMD EPYC).", "ωB97X-D3(BJ) relaxation of a complex, its vibrations, and single points in four functionals, in PySCF (11 atoms): 1,391 s on 8 vCPUs (Intel Xeon).", "CCSD(T) in a triple-zeta basis, and MP2 in that and a quadruple-zeta one, in PySCF (11 atoms): 8,755 s on 16 vCPUs (Intel Xeon).", "CCSD(T) in a triple-zeta basis, and MP2 in that and a quadruple-zeta one, in PySCF, 2 runs (3 to 6 atoms): 410 to 1,352 s each on 8 vCPUs (AMD EPYC).", "CCSD(T) in a triple-zeta basis, and MP2 in that and a quadruple-zeta one, in PySCF, 2 runs (5 to 8 atoms): 24 to 59 s each on 4 vCPUs (AMD EPYC)."]}